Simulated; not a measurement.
{"formula": "La5As2O10Br", "space_group": "C2/m", "property": "band gap", "method": {"name": "HSE06, without phonons or spin–orbit coupling, but for the values that name the coupling", "program": "dft", "known_error": "In our tests on crystals other than halides to which it gave 4 to 6 eV, HSE06 missed 14 measured band gaps by 0.4 eV on average, nearly always too narrow, and 28 edges of absorption by as much, either way."}, "notes": ["HSE06's band edges were sought on its k-mesh, at points where the ground state's bands lie at or near their edges, and where its own levels pointed to a narrower gap. So a place that symmetry doesn't fix is usually taken from those bands, and is only rough.", "Coordinates of k are in the reciprocal axes of the conventional cell."], "values": {"band_gap_eV": 4.42, "gap_type": "indirect, but nearly direct", "valence_top_at": "near k = (0, 0.33, 0)", "conduction_bottom_at": "Γ", "least_direct_gap_eV": 4.44, "least_direct_gap_at": "Γ", "band_gap_with_spin_orbit_eV": 4.42}, "structure": {"cell": {"a": 12.78, "b": 5.786, "c": 9.343, "beta": 117.5}, "sites": [["La", "2a", 0, 0, 0], ["La", "4i", 0.25, 0, 0.8683], ["La", "4i", 0.4971, 0, 0.7072], ["As", "4i", 0.2187, 0, 0.3849], ["O", "4i", 0.3557, 0, 0.3829], ["O", "8j", 0.1197, 0.2548, 0.9166], ["O", "8j", 0.1435, 0.2313, 0.2471], ["Br", "2c", 0, 0, 0.5]], "relaxed_in": "r²SCAN", "starting_structure": "a guess, made by putting other elements into another crystal's structure, and relaxing or resizing it with learned potentials"}, "ground_state": {"method": "r²SCAN", "program": "dft", "energy_above_hull_meV_per_atom": 0, "band_gap_eV": 3.54, "magnetic_order": "none"}, "notes_on_the_results": {"notes": ["Spin–orbit coupling doesn't change the gap in r²SCAN on this structure, and so is taken not to change HSE06's."]}, "run_times": {"this_property": ["HSE06 single point with band energies (18 atoms, 24 k-points, bands at 4 k-points): 43 s on 16 vCPUs (Intel Xeon).", "r²SCAN+SOC single point with band energies (18 atoms, 30 k-points, with a search for the band edges over many further k-points): 37 s on 16 vCPUs (Intel Xeon).", "Together these used 21 vCPU-minutes.", "Of these, the runs added for a study of the band edges with spin–orbit coupling (methods run: r²SCAN+SOC) used 9.9 vCPU-minutes.", "A calculation may also rest on runs that weren't added for it."]}}